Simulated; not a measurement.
{"formula": "RbGd(SeO4)2", "space_group": "C2/m", "property": "Bader charges", "method": {"name": "r²SCAN, with Bader's analysis of the density", "program": "our DFT code", "known_error": "In our tests on over 100 crystals, our DFT code's and VASP's mean charges of an element differed by 0.01 e in the median, and by about 0.3 e at most, in perchlorates, where our DFT code's match a calculation with all the electrons."}, "notes": ["Sites are numbered by element in the order of the structure's list, and are given only where an element's atoms differ by 0.05 e or more.", "A Bader charge is not an oxidation state: in a salt it's usually smaller, and in an alloy it also counts how the atoms share the space.", "Our own script averages the atoms' charges, and gives any maximum of the density on a bond between two like atoms of a non-metal or metalloid to those atoms.", "The remaining notes are on the crystal's structure and ground state.", "The gap in r²SCAN is typically 20 to 30% too narrow, by our tests.", "r²SCAN can choose the wrong magnetic order, or give one to a crystal that really has none."], "caution": "The crystal's structure or ground state is in some doubt; see the notes after the results.", "structure": {"cell": {"a": 9.061, "b": 5.788, "c": 8.591, "beta": 93.74}, "sites": [["Rb", "2a", 0, 0, 0], ["Gd", "2c", 0, 0, 0.5], ["Se", "4i", 0.3725, 0, 0.7185], ["O", "4i", 0.2438, 0, 0.5737], ["O", "4i", 0.3093, 0, 0.8898], ["O", "8j", 0.0239, 0.2685, 0.3051]], "relaxed_in": "r²SCAN", "starting_structure": "a guess, made by putting other elements into another crystal's structure, and relaxing or resizing it with learned potentials"}, "values": {"mean_charges_e": {"Rb": 0.92, "Gd": 2.31, "Se": 3.01, "O": -1.16}, "charges_of_unlike_sites_e": {"O1": -1.18, "O2": -1.09, "O3": -1.18}, "mean_basin_volumes_Å3": {"Rb": 28.0, "Gd": 15.0, "Se": 8.6, "O": 18.7}}, "ground_state": {"method": "r²SCAN", "program": "our DFT code", "energy_above_hull_meV_per_atom": 0, "magnetic_order": "ferromagnetic", "kind_of_order_is_decided_in_this_method": false}, "notes_on_the_results": {"notes": ["The basins leave out 7% of the cell, where the density is under 0.001 electrons per bohr³.", "The remaining notes are on the crystal's structure and ground state.", "Learned potentials relaxed some other structures of this formula and put them higher, and DFT didn't calculate them, so one may still be lower.", "The magnetic order is undecided, since the lowest states are too close to rank with confidence.", "The gap depends on the order: in r²SCAN and on the same k-points, another state, with opposed spins and no net moment, has a gap that is 0.07 eV wider."]}, "run_times": {"this_property": ["Our DFT code, r²SCAN single point with Bader charges (12 atoms, 192 k-points, spin-polarised): 34 s on 16 vCPUs (Intel Xeon)."]}}